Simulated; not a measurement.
{"material": "amorphous Si₆₁La₂₂Y₁₇ oxynitride with 37% N", "family": "silicate, aluminate and oxynitride glasses", "design": {"Al": 0, "Mg": 0, "Sr": 0, "La": 22, "Y": 17, "Sc": 0, "Ta": 0, "Ti": 0, "nitrogen": 37}, "nominal_atomic_percent": {"Si": 24.18, "La": 8.72, "Y": 6.74, "O": 38.03, "N": 22.34}, "method": "One small cell of this glass, which a learned potential quenched from the melt. r²SCAN in the DFT code relaxed the atoms without spin, in a cell whose volume the potential had set, and HSE06 was run on the result. A gap lies between a cell's highest filled and lowest empty levels at Γ, so tail and defect states count. The formation energy is from the elements' crystals and O₂ and N₂ molecules, with no correction. The quench is many orders of magnitude faster than any real melt's, and the glass has no hydrogen or pores, so a deposited film may be denser or lighter. This composition may crystallise, unmix or lose nitrogen when it is really melted.", "check_against_measurements": "None of these values has been checked against measurements.", "atoms_in_the_cell": {"La": 7, "N": 19, "O": 31, "Si": 20, "Y": 6}, "shows_crystalline_order": false, "formation_energy_ev_per_atom": -2.497, "r2scan_gap_ev": 3.061, "hse06_gap_ev": 4.019, "relaxation": {"converged": true, "steps": 7, "energy_change_ev": -0.145, "largest_force_left_ev_per_angstrom": 0.057}, "structure_from_the_learned_potential": {"cubic_cell_side_angstrom": 10.399, "positions_angstrom": {"La": [[7.626, 10.247, 4.094], [0.884, 8.013, 5.216], [3.709, 9.272, 0.291], [10.113, 6.684, 1.466], [5.802, 5.316, 0.339], [9.317, 3.658, 9.416], [5.3, 2.644, 3.657]], "N": [[3.456, 4.061, 10.022], [1.516, 6.997, 7.688], [9.742, 0.407, 2.59], [6.793, 10.205, 9.967], [1.009, 9.741, 7.161], [3.928, 8.707, 8.397], [7.21, 6.338, 6.073], [9.317, 6.358, 8.158], [8.749, 5.646, 3.699], [0.551, 2.207, 0.868], [6.613, 7.728, 3.709], [1.051, 9.792, 0.315], [0.842, 4.097, 7.498], [4.627, 6.174, 2.505], [8.182, 2.005, 0.55], [1.927, 5.407, 1.847], [9.376, 3.297, 2.692], [6.76, 7.747, 8.534], [5.957, 7.807, 0.834]], "O": [[3.324, 3.862, 3.325], [2.872, 1.254, 10.062], [4.05, 6.073, 7.496], [8.674, 3.912, 5.963], [8.881, 10.177, 7.999], [0.753, 5.306, 10.029], [6.402, 0.708, 2.23], [7.551, 1.983, 8.25], [8.907, 8.248, 4.857], [0.693, 8.41, 2.698], [4.36, 2.277, 8.186], [2.78, 6.227, 4.474], [8.686, 8.159, 0.077], [0.524, 3.66, 4.794], [4.185, 0.725, 4.379], [6.198, 10.186, 7.44], [5.343, 2.101, 0.288], [10.047, 1.712, 6.393], [3.041, 6.715, 9.965], [6.628, 4.116, 2.394], [4.94, 4.083, 5.76], [5.113, 8.392, 6.109], [4.331, 8.939, 2.691], [6.853, 1.745, 5.092], [2.236, 2.195, 6.232], [10.387, 5.896, 5.76], [7.069, 4.935, 8.481], [8.345, 5.205, 0.953], [2.734, 9.238, 4.891], [2.234, 0.145, 2.595], [0.406, 1.412, 8.82]], "Si": [[2.306, 5.251, 0.16], [0.695, 9.915, 2.048], [7.635, 6.356, 7.741], [7.852, 6.998, 4.624], [6.739, 1.168, 0.7], [0.355, 5.748, 7.427], [7.102, 8.461, 10.151], [9.57, 4.708, 4.934], [1.187, 1.055, 10.238], [3.102, 7.143, 8.294], [3.172, 5.518, 3.044], [10.322, 0.54, 7.486], [4.007, 2.47, 9.769], [9.42, 1.861, 1.698], [5.49, 7.632, 2.476], [8.205, 4.46, 2.446], [0.771, 2.916, 6.278], [7.36, 0.406, 8.422], [3.401, 9.952, 3.626], [5.533, 8.651, 7.63]], "Y": [[3.208, 0.136, 6.634], [1.308, 3.223, 2.709], [4.962, 6.405, 5.327], [6.805, 3.313, 6.683], [3.32, 3.982, 7.288], [10.31, 8.401, 8.8]]}}, "structure_relaxed_by_dft": {"cubic_cell_side_angstrom": 10.399, "positions_angstrom": {"La": [[7.716, 10.258, 4.081], [0.874, 7.964, 5.174], [3.644, 9.224, 0.327], [10.089, 6.68, 1.442], [5.827, 5.299, 0.406], [9.301, 3.652, 9.414], [5.293, 2.624, 3.653]], "N": [[3.432, 4.054, 10.048], [1.487, 7.005, 7.698], [9.743, 0.423, 2.571], [6.837, 10.216, 9.975], [1.0, 9.735, 7.106], [3.919, 8.696, 8.406], [7.2, 6.313, 6.076], [9.307, 6.36, 8.136], [8.773, 5.668, 3.699], [0.556, 2.22, 0.851], [6.65, 7.737, 3.706], [1.039, 9.795, 0.311], [0.871, 4.108, 7.493], [4.635, 6.21, 2.515], [8.166, 2.061, 0.582], [1.917, 5.447, 1.85], [9.391, 3.302, 2.717], [6.772, 7.755, 8.524], [5.957, 7.818, 0.83]], "O": [[3.341, 3.899, 3.285], [2.875, 1.236, 10.071], [4.026, 6.077, 7.486], [8.695, 3.903, 5.944], [8.889, 10.195, 7.976], [0.721, 5.283, 10.048], [6.415, 0.697, 2.233], [7.546, 1.992, 8.264], [8.91, 8.253, 4.923], [0.669, 8.41, 2.692], [4.371, 2.284, 8.211], [2.764, 6.247, 4.454], [8.69, 8.162, 0.062], [0.56, 3.66, 4.792], [4.131, 0.727, 4.411], [6.189, 10.191, 7.454], [5.334, 2.101, 0.319], [10.046, 1.715, 6.392], [2.992, 6.703, 9.95], [6.634, 4.162, 2.479], [4.95, 4.077, 5.746], [5.091, 8.39, 6.125], [4.353, 8.957, 2.697], [6.861, 1.754, 5.066], [2.23, 2.181, 6.254], [10.378, 5.882, 5.752], [7.066, 4.935, 8.501], [8.325, 5.185, 0.954], [2.737, 9.189, 4.878], [2.253, 0.104, 2.578], [0.434, 1.402, 8.801]], "Si": [[2.275, 5.242, 0.168], [0.685, 9.906, 2.047], [7.624, 6.341, 7.739], [7.862, 7.009, 4.656], [6.752, 1.172, 0.715], [0.342, 5.748, 7.409], [7.108, 8.466, 10.145], [9.587, 4.687, 4.908], [1.192, 1.054, 10.227], [3.081, 7.139, 8.279], [3.173, 5.55, 3.035], [10.336, 0.543, 7.468], [4.005, 2.467, 9.789], [9.434, 1.89, 1.698], [5.516, 7.656, 2.485], [8.216, 4.465, 2.47], [0.769, 2.921, 6.28], [7.363, 0.413, 8.419], [3.407, 9.935, 3.632], [5.533, 8.65, 7.638]], "Y": [[3.174, 0.099, 6.604], [1.341, 3.243, 2.695], [4.969, 6.396, 5.316], [6.815, 3.309, 6.661], [3.338, 3.961, 7.265], [10.271, 8.384, 8.762]]}}, "run_times": ["a learned potential's quench at 7 K/ps in LAMMPS, 4 melts to a run, 4 runs (399 to 401 atoms): 3,710 to 4,178 s each on 4 vCPUs (AMD EPYC).", "a learned potential's quench of 6 small cells in LAMMPS (81 atoms): 201 s on 4 vCPUs (AMD EPYC).", "r²SCAN relaxation, 6 runs (78 to 83 atoms): 38 to 90 s each on 16 vCPUs (Intel Xeon).", "r²SCAN single point, 6 runs (78 to 83 atoms): 6 to 16 s each on 16 vCPUs (AMD EPYC, Intel Xeon).", "HSE06 single point, 6 runs (78 to 83 atoms): 20 to 38 s each on 16 vCPUs (Intel Xeon)."]}